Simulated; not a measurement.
{"series": "Adsorption of ZrCl4 on bixbyite In₂O₃(111)", "what_changes": "how the surface is ended", "about": "These values are gathered from the members' own records, and the series may have further members that aren't given here. A pair of members is compared in the methods that have both. The methods disagree on it if two put it in opposite orders, each by more than any stated margin, and it's otherwise too close to tell if one is within that margin. Signs are counted likewise. A percentage is null where the mean size is within the margin. Agreement between methods doesn't show that they're right.", "quantities": [{"quantity": "adsorption energy, in eV", "methods_and_checks": ["Plane-wave PAW DFT, with one adsorbate in a periodic slab's cell. A learned potential proposed the poses, r²SCAN+rVV10 relaxed the best, and the other functionals took its lowest structure, which they relaxed again on metals and left as it was elsewhere, so another form may be lower in them. Each value is for the lowest structure found in which the adsorbate stays whole, counted from the clean slab and the free adsorbate, and is negative for binding. A member that reacted in every start, or in effect in its lowest structure, is missing. Reactions weren't searched for and no barrier was calculated, so a member with no remark on a lower product may be only metastable too. Members can also differ in their cell, as each one's coverage shows, and unlike surfaces in their slab's thickness and in how fully they're ended."], "members": [{"member": "bare bixbyite In₂O₃(111)", "note": "0.6 per nm²; Zr bonded to the surface's O at 1.97 Å, with 1 Zr–Cl bond much stretched; the search also met a lower product of a reaction, at -3.57 eV in r²SCAN+rVV10; its class is unchecked against measurements; its own record has a doubt", "r²SCAN+rVV10": -2.85, "rev-vdW-DF2": -2.38, "RPBE-D3": -2.32, "HSE06-D3": -3.08, "ωB97M-V": -3.03}, {"member": "fluorinated bixbyite In₂O₃(111), with 3.4 bridging F per nm²", "note": "0.6 per nm²; Zr bonded to the surface's F at 2.00 Å, with 1 In–O and 1 In–F bonds of the slab opened; its class is unchecked against measurements", "r²SCAN+rVV10": -2.71, "rev-vdW-DF2": -2.1, "RPBE-D3": -1.76, "HSE06-D3": -2.88, "ωB97M-V": -2.87}, {"member": "fluorinated bixbyite In₂O₃(111), with 10.1 F per nm²", "note": "0.6 per nm²; Zr bonded to the surface's F at 2.05 Å, with 2 In–F bonds of the slab opened; its class is unchecked against measurements", "r²SCAN+rVV10": -2.52, "rev-vdW-DF2": -1.89, "RPBE-D3": -1.41, "HSE06-D3": -2.65, "ωB97M-V": -2.63}, {"member": "hydroxylated bixbyite In₂O₃(111), with 3.4 bridging OH per nm²", "note": "0.6 per nm²; Zr bonded to the surface's O at 2.03 Å, hydrogen-bonded, with 2 In–O bonds of the slab opened; the search also met a lower product of a reaction, at -3.49 eV in r²SCAN+rVV10; its class is unchecked against measurements", "r²SCAN+rVV10": -3.0, "rev-vdW-DF2": -2.34, "RPBE-D3": -2.07, "HSE06-D3": -3.25, "ωB97M-V": -3.23}], "agreement": {"margin": 0.05, "all methods": {"on_each_member's_sign": {"agree": 4, "disagree": 0}, "on_each_pair's_order": {"agree": 5, "disagree": 1}}, "rev-vdW-DF2 against r²SCAN+rVV10": {"on_each_member's_sign": {"agree": 4, "disagree": 0}, "on_each_pair's_order": {"agree": 5, "disagree": 0, "too_close_to_tell": 1}, "mean_difference": 0.593, "mean_absolute_difference_as_percent_of_the_mean_size": 21.4, "mean_absolute_difference_in_changes_between_members_as_percent_of_their_mean_size": 37.3}, "RPBE-D3 against r²SCAN+rVV10": {"on_each_member's_sign": {"agree": 4, "disagree": 0}, "on_each_pair's_order": {"agree": 5, "disagree": 1}, "mean_difference": 0.88, "mean_absolute_difference_as_percent_of_the_mean_size": 31.8, "mean_absolute_difference_in_changes_between_members_as_percent_of_their_mean_size": 111.4}, "HSE06-D3 against r²SCAN+rVV10": {"on_each_member's_sign": {"agree": 4, "disagree": 0}, "on_each_pair's_order": {"agree": 6, "disagree": 0}, "mean_difference": -0.195, "mean_absolute_difference_as_percent_of_the_mean_size": 7.0, "mean_absolute_difference_in_changes_between_members_as_percent_of_their_mean_size": 26.6}, "ωB97M-V against r²SCAN+rVV10": {"on_each_member's_sign": {"agree": 4, "disagree": 0}, "on_each_pair's_order": {"agree": 6, "disagree": 0}, "mean_difference": -0.17, "mean_absolute_difference_as_percent_of_the_mean_size": 6.1, "mean_absolute_difference_in_changes_between_members_as_percent_of_their_mean_size": 24.1}}}]}